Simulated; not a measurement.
{"formula": "ZrTaCu", "space_group": "P4/nmm", "property": "plasma frequency and Fermi velocity", "method": {"name": "r²SCAN", "program": "The DFT code and BoltzTraP2 26.3.1", "known_error": "In our tests on 28 metals, its plasma frequencies missed the measured ones by 13% in the median and were mostly too high, most of all in the magnets Fe and FeSn, at 1.7 and 2.6 times the measured."}, "notes": ["BoltzTraP2 interpolated the bands from 192 irreducible k-points. The sums over the Fermi surface are at 300 K, without spin–orbit coupling. The plasma frequency is Drude's, unscreened. All electrons are taken to have one mean free path λ, which isn't calculated. Correlations that make electrons heavier are left out."], "structure": {"origin_choice": 2, "cell": {"a": 3.347, "c": 9.372}, "sites": [["Zr", "2c", 0.25, 0.25, 0.2267], ["Ta", "2c", 0.25, 0.25, 0.58], ["Cu", "2c", 0.25, 0.25, 0.9335]], "relaxed_in": "r²SCAN", "starting_structure": "a guess, made by putting other elements into a known structure and scaling its cell"}, "values": {"plasma_frequency_eV": 5.0, "rms_fermi_velocity_1e5_m_per_s": 4.44, "resistivity_times_mean_free_path_1e-16_ohm_m2": 9.14, "lowest_plasma_frequency_eV": 3.49, "highest_plasma_frequency_eV": 5.6, "resistivity_times_mean_free_path_along_best_axis_1e-16_ohm_m2": 7.23, "resistivity_times_mean_free_path_along_worst_axis_1e-16_ohm_m2": 19.5}, "ground_state": {"method": "r²SCAN", "program": "dft", "energy_above_hull_meV_per_atom": 65, "magnetic_order": "none"}, "notes_on_the_results": {"notes": ["The plasma frequency is 5.60 eV in the ab plane and 3.49 along c, with a root mean square of 5.00. On their own k-mesh, these sums have 0.85 states per eV and atom at the Fermi level.", "The resistivity times λ is 7.23 × 10⁻¹⁶ Ω m² in the ab plane and 19.5 along c, with a harmonic mean of 9.14."]}, "run_times": {"this_property": ["r²SCAN single point with band energies, 3 runs (6 atoms, 432 k-points): from 13 s (bands at 84 k-points) to 23 s (bands at 320 k-points) on 4 vCPUs (AMD EPYC), summing to 56 s.", "BoltzTraP2, band interpolation and Boltzmann transport, 2 runs (6 atoms, 5 bands): 5 s (84 irreducible k-points) and 5 s (192 irreducible k-points) on 4 vCPUs (AMD EPYC).", "Together these used 4.4 vCPU-minutes."]}}